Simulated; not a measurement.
{"formula": "Fr3MnH6", "space_group": "Fm-3m", "property": "orbital make-up of the electronic states", "method": {"name": "r²SCAN, with Löwdin's projections of the states", "program": "our DFT code", "known_error": "In our tests on 61 crystals, our DFT code and VASP agreed within 0.05 eV on a centre and 1 point on a share nine times in ten, but another choice of orbitals often changes a share by 10 to 60% of itself, and typically moves a centre by 0.1 eV, or by 0.3 for an early metal's d and 0.7 for a metal's p."}, "notes": ["Our DFT code projects the states on free atoms' orbitals, made orthogonal by Löwdin's method, and our own script averages over energy, so counts and shares are approximate.", "A shell's centre is the mean energy of the middle 80% of its filled states, over all its element's atoms, and its marks are the means around their 10% and 90% points. Its count includes its share of the bonds, so a formally empty shell has one too.", "Energies are from the Fermi level, and states are counted down to −12 eV. A shell may have gaps between its marks, so its centre is a mean and needn't be a level. Weight in a distant band can pull a mark far out, and the centre too.", "Densities of states are of both spins, and are converged to about 5%, except beside narrow peaks and in dips. Those at the Fermi level are averaged over about 0.1 eV, so beside a steep edge they take in its tail.", "The empty d shell of Fr isn't projected on, though those of Ca, Sr and Ba are. So the other atoms' figures take in part of that weight, and can read up to about a fifth higher than they would beside one of those three.", "The rest of the states lies in shells that aren't named, such as most elements' outer s, or in no orbital, as between the atoms. Most metals' empty p shells aren't projected on, so their neighbours' counts and shares take in part of that weight.", "The values leave out spin–orbit coupling.", "The remaining notes are on the crystal's structure and ground state.", "Nearly all the compounds of Fr from which the hull is built are copies of like elements' compounds, so a missing competing phase is likelier than usual.", "r²SCAN can give a metal moments that are too large, or that the real one lacks, and can choose the wrong order."], "values": {"filled_shells": {"Mn 3d": {"electrons_per_atom": 5.3, "centre_eV": -4.28, "lower_mark_eV": -5.3, "upper_mark_eV": -3.2}, "H 1s": {"electrons_per_atom": 1.5, "centre_eV": -4.18, "lower_mark_eV": -6.6, "upper_mark_eV": -3.0}}, "states_at_the_fermi_level_per_eV_per_atom": 0.21, "mean_states_per_eV_per_atom_in_ranges_from_the_fermi_level": {"−1.5 to 0 eV": 0.067, "−0.3 to 0 eV": 0.23, "0 to 0.3 eV": 0.22, "0 to 1.5 eV": 0.34}, "shares_at_the_fermi_level_percent": {"H 1s": 48, "Mn 3d": 29, "the rest": 24}, "states_at_the_fermi_level_per_eV_per_atom_of_its_element": {"Mn 3d": 0.6, "H 1s": 0.17}}, "structure": {"cell": {"a": 9.469}, "sites": [["Fr", "4a", 0, 0, 0], ["Fr", "8c", 0.25, 0.25, 0.25], ["Mn", "4b", 0.5, 0.5, 0.5], ["H", "24e", 0.3139, 0, 0]], "relaxed_in": "r²SCAN", "starting_structure": "a guess, made by putting other elements into another crystal's structure, with its cell estimated from like compounds, by learned potentials and a fit to DFT's volumes"}, "ground_state": {"method": "r²SCAN", "program": "our DFT code", "energy_above_hull_meV_per_atom": 46, "magnetic_order": "ferromagnetic"}, "notes_on_the_results": {"notes": ["Within 1.5 eV of the Fermi level the density of states, per eV and atom and averaged over about 0.1 eV, is highest (0.92) at +0.85 eV. It stays above half of that from +0.73 to +0.97 eV. Unaveraged, it is under 0.002, as in a gap or a very light band, from about −3.39 to −0.54 eV."]}, "run_times": {"this_property": ["Our DFT code, r²SCAN single point with density of states (10 atoms, 7×7×7 k-mesh, 12×12×12 k-mesh for the density of states, spin-polarised): 38 s on 16 vCPUs (Intel Xeon)."]}}